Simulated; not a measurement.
{"property": "local vibrational modes of a defect", "host": "4H-SiC", "formula": "SiC", "defect": "B on a site of C paired with an interstitial C", "symbol": "B_C–C_i", "charge": "-1", "space_group_of_the_host": "P6_3mc", "series": ["Local modes of B on a site of C paired with another defect, in 4H-SiC", "Local modes of B_C–C_i in 4H-SiC, by charge", "Local modes of B_C–C_i(-1) across hosts"], "method": "Every value is calculated by DFT, and not measured, in the plane-wave PAW program VASP 6.6.1, and is in the meta-GGA r²SCAN unless it's under another method's name. The cell has 96 sites, on the lattice of r²SCAN in our DFT code, with one mean-value k-point, a cutoff of 500 eV and the PAW files B_GW, C_GW_new and Si. Its charge has a uniform background, and its forces no correction for that. Each run began with a rough one in PBEsol, from neutral atoms, whose mismatch in charge can set off a BRMIX warning there. The form and spin that it starts from were the lowest at this charge in HSE06, in a search of many sites, shapes and spins in our DFT code, on an earlier build, in which this charge is stable for some Fermi levels. That leaves out states whose carrier spreads into the host's bands. Such a search misses a lower form in about 4% of cases. r²SCAN relaxed that start, and moved each light atom (B#2 and C#1) by ±0.02 Å along three axes. The other force constants began as the perfect supercell's in r²SCAN, with guessed springs for new bonds. Those that a local mode needs were then calculated, by further moves along it, until at least 95% of it lay along calculated moves. That analysis is by our own code. To compare methods, the screened hybrid HSE06 and the GGAs PBEsol and RPBE were each set to relax the defect in that cell, and to move it there along the highest of those modes, up to three (only the highest of a degenerate set), allowing for a small change in their shape. All keep that one lattice. Each method's own would change its values. There is no dispersion term, spin–orbit coupling, temperature or zero-point expansion of the lattice.", "lab_check": "For modes of heavier atoms, r²SCAN passed a check against 45 measured lines in semiconductors, with none in an oxide. It found no mode for one. Its harmonic values of the rest were 2.0% off on average and 9% at worst, and its changes between defects in one host were 8% off, with the right sign in 269 of the 270 that were over 3%. HSE06 was about 2% off, and PBEsol and RPBE 3 to 4% too low. Over both H and heavier atoms, 45 isotope shifts were 4.6% off. Most of the measured lines were read in abstracts, reviews and tables, and no mode in a gap of the host's bands was among them.", "known_error": "In 95 defects in oxides, nitrides and other crystals with wide gaps, a cell of about twice this size changed local modes by 0.5% on average and 2.6% at most, but for one that relaxed otherwise. A 2×2×2 k-mesh changed those of about 120 defects by 0.2% on average and 3% at most. Harder PAW files at 950 eV changed 115 defects' modes by 0.5% on average and 7% at most. Moving every atom changed three defects' by at most 0.2%. A mode near a band's edge can count as local in one cell and not in another, and one can be missed if it's weakly localised, above all in a gap, or if it lies mostly on a displaced neighbour. Under 1,000 cm⁻¹ HSE06's values, which come from its forces, are now and then rough. ", "definitions": "A local mode here lies outside the perfect crystal's phonon bands (over 1% above their top, or in a gap and 2.5% clear of them), and has at least 30% of its kinetic energy on the light atoms and their neighbours. The defect's other atoms may have modes of their own, which are given apart, and only where they were calculated and lie over 2% above the bands. The point group is that of the atoms within about 3 Å of the defect, to 0.05 Å. Modes that it makes degenerate are given as one, at their mean, since the cell's shape and its k-points can split them, and can lower the point group too. Wavenumbers are harmonic unless they're called anharmonic, and are for each element's commonest isotope. Whether a mode shows in infrared absorption or Raman scattering isn't calculated. A light atom's force constants and own wavenumbers are with every other atom held, along its three principal axes, and aren't lines of a spectrum. Its quartiles are those of the wavenumbers among which its kinetic energy along that axis is shared once all atoms move. Inside the host's bands these are rough, since they rest mostly on the perfect crystal's force constants, and are no sharp lines. A small v is a vacancy.", "structure_in_r²SCAN": {"shape": "One C lies between the sites, with 1 B at 1.44 Å and 3 Si at 1.78 to 1.93 Å. One B lies 0.44 Å from a 4-fold site of C, with 1 C at 1.44 Å and 2 Si at 1.87 to 1.89 Å. Those two atoms are 1.44 Å apart.", "point_group": "Cs", "atoms_Å": {"C#1": "0.000 0.000 0.000", "B#2": "-0.024 -0.829 -1.182", "Si#3": "1.657 0.616 -0.179", "Si#4": "-1.667 0.610 -0.184", "Si#5": "-0.014 -0.466 -3.019", "Si#6": "-0.019 -2.515 -0.326", "Si#7": "-0.006 -0.404 1.890", "C#8": "-1.709 0.513 1.692", "C#9": "-0.008 -0.453 4.017"}, "largest_force_left_eV/Å": 0.006}, "electrons_in_r²SCAN": {"net_spin_μB": 0, "least_gap_within_one_spin_at_the_k_point_eV": 1.68, "energies_of_other_net_spins_above_it_unrelaxed_eV": {"2 μB": 1.52}}, "top_of_the_host's_phonon_bands_in_r²SCAN": "956 cm⁻¹, from the force constants of a perfect cell of 160 sites. Those lack the long-range field of the longest longitudinal optical waves, which may lie higher, or in a gap. Without that field a gap among the optical bands can also close, and a mode in it then isn't listed.", "local_modes": [{"r²SCAN_wavenumber_cm⁻¹": 1359, "degeneracy": 1, "lies": "42% above the host's phonon bands", "motion": "It's shared by C#1 and B#2.", "shares_of_its_kinetic_energy": {"B#2": 0.56, "C#1": 0.41}, "moves_for_a_longest_of_1": {"C#1": "0.04 0.45 0.69", "B#2": "-0.01 -0.41 -0.91", "Si#5": "0.00 -0.02 0.09", "C#8": "0.05 0.00 -0.05"}, "changes_of_bonds_with_those_moves": {"C#1–B#2": 1.8, "B#2–Si#5": -0.91, "C#1–Si#3": -0.13, "C#1–Si#7": -0.59}, "direction_of_B#2's_move": "24° from the c axis", "isotopes_in_r²SCAN": [{"change": "¹⁰B in place of ¹¹B at B#2", "wavenumber_cm⁻¹": 1397, "shift_cm⁻¹": 37.8}, {"change": "¹³C in place of ¹²C at C#1", "wavenumber_cm⁻¹": 1337, "shift_cm⁻¹": -21.7}], "by_method_cm⁻¹": {"r²SCAN": 1359, "HSE06": 1373, "PBEsol": 1340, "RPBE": 1340}, "methods'_range_as_%_of_their_mean": 2.4}, {"r²SCAN_wavenumber_cm⁻¹": 1070, "degeneracy": 1, "lies": "12% above the host's phonon bands", "shares_of_its_kinetic_energy": {"C#1": 0.72, "Si#3": 0.07, "Si#4": 0.06, "C#8": 0.06}, "moves_for_a_longest_of_1": {"C#1": "-1.00 -0.01 0.02", "Si#3": "0.19 0.08 -0.05", "Si#4": "0.17 -0.08 0.05", "C#8": "0.18 -0.04 -0.23"}, "changes_of_bonds_with_those_moves": {"C#1–Si#3": 1.14, "C#1–Si#4": -1.12}, "direction_of_C#1's_move": "89° from the c axis", "isotopes_in_r²SCAN": [{"change": "¹³C in place of ¹²C at C#1", "wavenumber_cm⁻¹": 1041, "shift_cm⁻¹": -29.6}], "by_method_cm⁻¹": {"r²SCAN": 1070, "HSE06": 1072, "PBEsol": 1038, "RPBE": 1047}, "methods'_range_as_%_of_their_mean": 3.2}, {"r²SCAN_wavenumber_cm⁻¹": 650, "degeneracy": 1, "lies": "in the gap between the host's phonon bands, from 627 to 740 cm⁻¹", "shares_of_its_kinetic_energy": {"C#1": 0.32, "Si#4": 0.12, "Si#3": 0.11, "C#9": 0.09}, "moves_for_a_longest_of_1": {"C#1": "-0.03 0.84 -0.54", "Si#3": "-0.32 -0.20 -0.02", "Si#4": "0.33 -0.23 -0.04", "Si#5": "0.01 0.04 0.09", "Si#6": "0.00 0.01 0.06", "Si#7": "0.00 -0.15 0.03", "C#8": "0.16 -0.10 0.12", "C#9": "0.01 -0.07 -0.51"}, "changes_of_bonds_with_those_moves": {"C#1–Si#3": -0.68, "C#1–Si#4": -0.74, "C#1–Si#7": 0.77}, "direction_of_C#1's_move": "57° from the c axis", "isotopes_in_r²SCAN": [{"change": "¹³C in place of ¹²C at C#1", "wavenumber_cm⁻¹": 643, "shift_cm⁻¹": -6.4}], "by_method_cm⁻¹": {"r²SCAN": 650, "HSE06": 655, "PBEsol": 635, "RPBE": 640}, "methods'_range_as_%_of_their_mean": 3.2}], "modes_above_the_bands_on_the_defect's_other_atoms": [{"r²SCAN_wavenumber_cm⁻¹": 983, "atom_with_the_largest_share": "C (34%), 2.5 Å from the nearest light atom, with Si at 1.81 Å, Si at 1.81 Å, Si at 1.88 Å and Si at 1.94 Å"}], "light_atoms_in_r²SCAN": [{"atom": "B#2", "neighbours_Å": {"C#1": 1.444, "Si#5": 1.873, "Si#6": 1.891}, "principal_axes": [{"axis": "0.01 0.25 0.97", "force_constant_eV/Å²": 47.1, "own_wavenumber_cm⁻¹": 1079, "quartiles_cm⁻¹": [510, 1360, 1360]}, {"axis": "0.01 0.97 -0.25", "force_constant_eV/Å²": 27.8, "own_wavenumber_cm⁻¹": 829, "quartiles_cm⁻¹": [590, 970, 970]}, {"axis": "1.00 -0.01 -0.01", "force_constant_eV/Å²": 7.73, "own_wavenumber_cm⁻¹": 437, "quartiles_cm⁻¹": [370, 460, 460]}]}, {"atom": "C#1", "neighbours_Å": {"B#2": 1.444, "Si#3": 1.777, "Si#4": 1.785, "Si#7": 1.933}, "principal_axes": [{"axis": "-0.57 -0.44 -0.70", "force_constant_eV/Å²": 41.9, "own_wavenumber_cm⁻¹": 974, "quartiles_cm⁻¹": [500, 1070, 1360]}, {"axis": "-0.82 0.28 0.49", "force_constant_eV/Å²": 39.8, "own_wavenumber_cm⁻¹": 950, "quartiles_cm⁻¹": [620, 1070, 1070]}, {"axis": "0.02 -0.85 0.52", "force_constant_eV/Å²": 15.7, "own_wavenumber_cm⁻¹": 596, "quartiles_cm⁻¹": [480, 640, 650]}]}], "bonds_by_method_Å": {"C#1–B#2": {"r²SCAN": 1.444, "HSE06": 1.444, "PBEsol": 1.448, "RPBE": 1.451}}, "host_crystal": {"primitive_cell_Å": ["3.0779 0.0000 0.0000", "-1.5390 2.6655 0.0000", "0.0000 0.0000 10.0772"], "supercell_matrices": {"96 sites": [[4, 2, 0], [-2, 2, 0], [1, 2, 1]]}}, "run_times": ["r²SCAN relaxation, force constants and local modes, in VASP, in the small cell (97 atoms): 4,579 s on 16 vCPUs (AMD EPYC).", "HSE06 relaxation and displacements, in VASP, in the small cell (97 atoms): 1,653 s on 32 vCPUs (Intel Xeon).", "PBEsol relaxation and displacements, in VASP, in the small cell (97 atoms): 308 s on 16 vCPUs (AMD EPYC).", "RPBE relaxation and displacements, in VASP, in the small cell (97 atoms): 280 s on 16 vCPUs (AMD EPYC).", "r²SCAN single point at another spin, in VASP, in the small cell (97 atoms): 242 s on 16 vCPUs (AMD EPYC)."]}